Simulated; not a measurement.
{"series": "Thermal ALD from Mo(C6H6)2 and SiHCl3 and then H2", "what_changes": "the film or its face", "about": "These values are gathered from the members' own records, and the series may have further members that aren't given here. A pair of members is compared in the methods that have both. The methods disagree on it if two put it in opposite orders, each by more than any stated margin, and it's otherwise too close to tell if one is within that margin. Signs are counted likewise. A percentage is null where the mean size is within the margin. Agreement between methods doesn't show that they're right.", "quantities": [{"quantity": "the lowest temperature at which the film grows, limited or not, in K", "methods_and_checks": ["Our own mean-field simulations of thermal ALD on one face of the film, every 25 °C from 50 to 650 °C, with rate constants from plane-wave DFT: rev-vdW-DF2's structures and vibrations, and each functional's single points. Doses are 10 Pa of the precursor for 2 s and 100 Pa of each co-reactant for 10 s. optB88-vdW is close kin to rev-vdW-DF2, and RPBE has no dispersion, which can give a molecule a false barrier to landing. The model has only the film's own surface and buries free carbon only where a quantity says so, so it can miss the decomposition that ends a real window. It assumes that by-products never return, so that an uphill cycle can run, that a dose of Si or B limits itself, and that just one layer of a compound film can react in a cycle, and mixes freely. It also assumes that H and a co-reactant's own species don't crowd the precursor's, though in DFT's layers they do. Many windows rest on that, so a note gives rev-vdW-DF2's value with shared crowding where it differs. Each cycle has its own list of steps, whose choice can change a carbon-bearing precursor's growth hundreds of times, and decide whether there is any. A full layer can jam, since a step's products need their whole size in it, which can give a false lack of growth. Growth can be very sensitive to those sizes: making one residue 7% smaller cut one cycle's a hundredfold, and giving fragments that differ only in H their own sizes, in place of one, moved some onsets by over 200 K, in several functionals alike. Growth counts as the film's where it's near its composition, the precursor doesn't go on depositing with its residues, and no one foreign solid stays favoured, with over one atom a nm² of its foreign elements on the face, through all the doses (in unlimited growth, the precursor's) of the last cycle, or of most of the last ones where they swing. One usually is after some dose, so a real film may be impure. Growth doesn't count as self-limited where a longer dose of the precursor, or of a co-reactant with Al or Zn, was found to raise the deposit steeply, to several layers. All four functionals put every checked deposition from a halide, a carbonyl or RuO4 too far uphill, by about half of its enthalpy's mean size, so a lack of growth, or etching, may be false even where they agree. This model missed our pass mark against published processes (70% of each outcome right, and temperatures within 50 K, better than guessing their median and 75% in order). So did an earlier version, whose cases guided its changes. It ran at its own doses, on flat faces, and is fitted to no case, but wasn't built blind to any. Growth counted, self-limited or not, at any temperature that the paper tried, unless one foreign solid stayed favoured. The figures are rev-vdW-DF2's. Its new cases are too few for a pass. Of 6 processes that grew the metal, it grew it in 3, but all of those are just old cases with one more dose. In 6 that grew an oxide or a nitride, it grew no metal, but nothing else either. For 7 precursors, its temperatures of decomposition were a mean 219 K from the published ones (42% of the absolute temperature; +162 K with its sign), or 120 K (23%; +40 K) if their carbon can become graphite, against 85 K for guessing their median. Many of the published ones are only upper bounds, and one is disputed. On the old cases, which are no test of the changes, it grew the metal in 19 of the 24 that did (RPBE in 4, and rev-vdW-DF2 in 2 if every adsorbate crowds every other), and wrongly in 3 of the 11 that didn't. It was off by 78 K (16%; +58 K) in 18 lowest reported temperatures of growth, against 47 K for guessing, and by 267 K (50%; +255 K) in 8 of decomposition, or 126 K (24%; +37 K) with graphite, against 86 K. Temperatures outside 50 to 650 °C count as those ends, and without graphite 9 of the 15 precursors didn't decompose below 650 °C. Most of the processes that grew the metal burn the ligands of Ru, Rh or Ir, and none confirms the model's growth from a chloride, or of a silicide or an aluminide. The model also missed our pass mark on published processes for Co, Cu, Ni, Pt, W and four nitrides, with no silicide or aluminide among them. They were listed beforehand, but the model was then changed after runs on closely related cycles, and a few weren't calculated. In rev-vdW-DF2 it grew the metal in 13 of 15 that did (7 if every adsorbate crowds every other, and 4 in RPBE), though two of those were only a Cu precursor's own decomposition. The count stayed at 13 until more of nitrogen's steps were added, which made it 14, but that came after these results had been seen, so the gain is no test. It grew the metal in just 2 of 12 more that had been set aside as poorer tests. It grew a conducting nitride in 2 of 10 that did, and only from 450 °C. Of 28 that gave an oxide, another nitride or nothing, it wrongly grew the conductor in 11 (4 with that crowding), and nothing in 14. With O₂ or O₃ as the only co-reactant, all 12 processes of Co, Cu, Ni and W really gave oxides, but it gave the metal in 7. It was off by a mean 122 K (23% of the absolute temperature; +89 K with its sign) in 11 lowest reported temperatures of growth, most of all on the nitrides, against 79 K for guessing their median. In 11 temperatures of decomposition, many only bounds and none on Cu or Ni, it was off by 264 K (51%; +264 K), or 135 K (26%; +84 K) with graphite, against 66 K. Those figures count as 650 °C the 2 that didn't grow below that, and the 7 that didn't decompose (1 with graphite)."], "members": [{"member": "Mo₃Si(110)", "note": "None up to 923 K in rev-vdW-DF2, r²SCAN+rVV10 and RPBE. With shared crowding, 798 K. The precursor's carbon has no sink in the model's main runs, so any that stays shuts the face, and limits the growth by assumption. A lack of deposition by the precursor alone, or a window's upper end, is therefore no sign that it's stable. In the other limit, if its carbon can also become graphite with no barrier, which may be too easy, the precursor alone first goes on depositing at 300 °C in rev-vdW-DF2. Only bare C atoms and chains become graphite, so any other fragments can jam the face, and delay that by over 100 K. ", "optB88-vdW": 873.0}, {"member": "Mo₅Si₃(110)", "note": "None up to 923 K in rev-vdW-DF2, r²SCAN+rVV10, optB88-vdW and RPBE. The cycles already deposit from 773 K in r²SCAN+rVV10 (solid MoC), and only the favouring of that solid keeps this from counting. How much of it would form wasn't calculated. The precursor's carbon has no sink in the model's main runs, so any that stays shuts the face, and limits the growth by assumption. A lack of deposition by the precursor alone, or a window's upper end, is therefore no sign that it's stable. In the other limit, if its carbon can also become graphite with no barrier, which may be too easy, the precursor alone first goes on depositing at 500 °C in rev-vdW-DF2. Only bare C atoms and chains become graphite, so any other fragments can jam the face, and delay that by over 100 K. "}, {"member": "hexagonal MoSi₂(10-11)", "note": "None up to 923 K in rev-vdW-DF2, r²SCAN+rVV10, optB88-vdW and RPBE. The cycles already deposit from 698 K in r²SCAN+rVV10 (solid C), and only the favouring of that solid keeps this from counting. How much of it would form wasn't calculated. The precursor's carbon has no sink in the model's main runs, so any that stays shuts the face, and limits the growth by assumption. A lack of deposition by the precursor alone, or a window's upper end, is therefore no sign that it's stable. In the other limit, if its carbon can also become graphite with no barrier, which may be too easy, the precursor alone first goes on depositing at 525 °C in rev-vdW-DF2. Only bare C atoms and chains become graphite, so any other fragments can jam the face, and delay that by over 100 K. "}, {"member": "tetragonal MoSi₂(110)", "note": "None up to 923 K in optB88-vdW and RPBE. With shared crowding, 523 K. The cycles already deposit from 523 K in optB88-vdW (solid SiC), and only the favouring of that solid keeps this from counting. How much of it would form wasn't calculated. At 225 °C rev-vdW-DF2 favours solid C after Mo(C6H6)2, by 1.07 eV an atom; and SiC after SiHCl3, by 0.52 eV an atom. The model keeps such atoms on top, for another dose to remove, so a real film may be less pure, or that solid. The precursor's carbon has no sink in the model's main runs, so any that stays shuts the face, and limits the growth by assumption. A lack of deposition by the precursor alone, or a window's upper end, is therefore no sign that it's stable. In the other limit, if its carbon can also become graphite with no barrier, which may be too easy, the precursor alone first goes on depositing at 475 °C in rev-vdW-DF2. Only bare C atoms and chains become graphite, so any other fragments can jam the face, and delay that by over 100 K. ", "rev-vdW-DF2": 448.0, "r²SCAN+rVV10": 498.0}, {"member": "tetragonal MoSi₂(112)", "note": "None up to 923 K in rev-vdW-DF2, r²SCAN+rVV10, optB88-vdW and RPBE. The cycles already deposit from 648 K in rev-vdW-DF2 (solid C) and 723 K in r²SCAN+rVV10 (solid SiC), and only the favouring of that solid keeps this from counting. How much of it would form wasn't calculated. Any metal from the precursor by itself grows at this compound face's rates, though it would soon cover the face, so such growth may be false. The precursor's carbon has no sink in the model's main runs, so any that stays shuts the face, and limits the growth by assumption. A lack of deposition by the precursor alone, or a window's upper end, is therefore no sign that it's stable. In the other limit, if its carbon can also become graphite with no barrier, which may be too easy, the precursor alone still stops up to 650 °C in rev-vdW-DF2. Other residues, or fragments that don't reach bare C, can still shut the face, so that is no sign of stability either. "}]}, {"quantity": "the lowest temperature at which one dose of the precursor by itself leaves a C atom a nm² in broken ligands, in K", "methods_and_checks": ["Our own mean-field simulations of thermal ALD on one face of the film, every 25 °C from 50 to 650 °C, with rate constants from plane-wave DFT: rev-vdW-DF2's structures and vibrations, and each functional's single points. Doses are 10 Pa of the precursor for 2 s and 100 Pa of each co-reactant for 10 s. optB88-vdW is close kin to rev-vdW-DF2, and RPBE has no dispersion, which can give a molecule a false barrier to landing. The model has only the film's own surface and buries free carbon only where a quantity says so, so it can miss the decomposition that ends a real window. It assumes that by-products never return, so that an uphill cycle can run, that a dose of Si or B limits itself, and that just one layer of a compound film can react in a cycle, and mixes freely. It also assumes that H and a co-reactant's own species don't crowd the precursor's, though in DFT's layers they do. Many windows rest on that, so a note gives rev-vdW-DF2's value with shared crowding where it differs. Each cycle has its own list of steps, whose choice can change a carbon-bearing precursor's growth hundreds of times, and decide whether there is any. A full layer can jam, since a step's products need their whole size in it, which can give a false lack of growth. Growth can be very sensitive to those sizes: making one residue 7% smaller cut one cycle's a hundredfold, and giving fragments that differ only in H their own sizes, in place of one, moved some onsets by over 200 K, in several functionals alike. Growth counts as the film's where it's near its composition, the precursor doesn't go on depositing with its residues, and no one foreign solid stays favoured, with over one atom a nm² of its foreign elements on the face, through all the doses (in unlimited growth, the precursor's) of the last cycle, or of most of the last ones where they swing. One usually is after some dose, so a real film may be impure. Growth doesn't count as self-limited where a longer dose of the precursor, or of a co-reactant with Al or Zn, was found to raise the deposit steeply, to several layers. All four functionals put every checked deposition from a halide, a carbonyl or RuO4 too far uphill, by about half of its enthalpy's mean size, so a lack of growth, or etching, may be false even where they agree. This model missed our pass mark against published processes (70% of each outcome right, and temperatures within 50 K, better than guessing their median and 75% in order). So did an earlier version, whose cases guided its changes. It ran at its own doses, on flat faces, and is fitted to no case, but wasn't built blind to any. Growth counted, self-limited or not, at any temperature that the paper tried, unless one foreign solid stayed favoured. The figures are rev-vdW-DF2's. Its new cases are too few for a pass. Of 6 processes that grew the metal, it grew it in 3, but all of those are just old cases with one more dose. In 6 that grew an oxide or a nitride, it grew no metal, but nothing else either. For 7 precursors, its temperatures of decomposition were a mean 219 K from the published ones (42% of the absolute temperature; +162 K with its sign), or 120 K (23%; +40 K) if their carbon can become graphite, against 85 K for guessing their median. Many of the published ones are only upper bounds, and one is disputed. On the old cases, which are no test of the changes, it grew the metal in 19 of the 24 that did (RPBE in 4, and rev-vdW-DF2 in 2 if every adsorbate crowds every other), and wrongly in 3 of the 11 that didn't. It was off by 78 K (16%; +58 K) in 18 lowest reported temperatures of growth, against 47 K for guessing, and by 267 K (50%; +255 K) in 8 of decomposition, or 126 K (24%; +37 K) with graphite, against 86 K. Temperatures outside 50 to 650 °C count as those ends, and without graphite 9 of the 15 precursors didn't decompose below 650 °C. Most of the processes that grew the metal burn the ligands of Ru, Rh or Ir, and none confirms the model's growth from a chloride, or of a silicide or an aluminide. The model also missed our pass mark on published processes for Co, Cu, Ni, Pt, W and four nitrides, with no silicide or aluminide among them. They were listed beforehand, but the model was then changed after runs on closely related cycles, and a few weren't calculated. In rev-vdW-DF2 it grew the metal in 13 of 15 that did (7 if every adsorbate crowds every other, and 4 in RPBE), though two of those were only a Cu precursor's own decomposition. The count stayed at 13 until more of nitrogen's steps were added, which made it 14, but that came after these results had been seen, so the gain is no test. It grew the metal in just 2 of 12 more that had been set aside as poorer tests. It grew a conducting nitride in 2 of 10 that did, and only from 450 °C. Of 28 that gave an oxide, another nitride or nothing, it wrongly grew the conductor in 11 (4 with that crowding), and nothing in 14. With O₂ or O₃ as the only co-reactant, all 12 processes of Co, Cu, Ni and W really gave oxides, but it gave the metal in 7. It was off by a mean 122 K (23% of the absolute temperature; +89 K with its sign) in 11 lowest reported temperatures of growth, most of all on the nitrides, against 79 K for guessing their median. In 11 temperatures of decomposition, many only bounds and none on Cu or Ni, it was off by 264 K (51%; +264 K), or 135 K (26%; +84 K) with graphite, against 66 K. Those figures count as 650 °C the 2 that didn't grow below that, and the 7 that didn't decompose (1 with graphite)."], "members": [{"member": "Mo₃Si(110)", "note": "None up to 923 K in RPBE. Perhaps lower in rev-vdW-DF2, r²SCAN+rVV10 and optB88-vdW. The precursor's carbon has no sink in the model's main runs, so any that stays shuts the face, and limits the growth by assumption. A lack of deposition by the precursor alone, or a window's upper end, is therefore no sign that it's stable. In the other limit, if its carbon can also become graphite with no barrier, which may be too easy, the precursor alone first goes on depositing at 300 °C in rev-vdW-DF2. Only bare C atoms and chains become graphite, so any other fragments can jam the face, and delay that by over 100 K.", "rev-vdW-DF2": 323.0, "r²SCAN+rVV10": 323.0, "optB88-vdW": 323.0}, {"member": "Mo₅Si₃(110)", "note": "None up to 923 K in RPBE. Perhaps lower in rev-vdW-DF2, r²SCAN+rVV10 and optB88-vdW. The precursor's carbon has no sink in the model's main runs, so any that stays shuts the face, and limits the growth by assumption. A lack of deposition by the precursor alone, or a window's upper end, is therefore no sign that it's stable. In the other limit, if its carbon can also become graphite with no barrier, which may be too easy, the precursor alone first goes on depositing at 500 °C in rev-vdW-DF2. Only bare C atoms and chains become graphite, so any other fragments can jam the face, and delay that by over 100 K.", "rev-vdW-DF2": 323.0, "r²SCAN+rVV10": 323.0, "optB88-vdW": 323.0}, {"member": "hexagonal MoSi₂(10-11)", "note": "None up to 923 K in RPBE. The precursor's carbon has no sink in the model's main runs, so any that stays shuts the face, and limits the growth by assumption. A lack of deposition by the precursor alone, or a window's upper end, is therefore no sign that it's stable. In the other limit, if its carbon can also become graphite with no barrier, which may be too easy, the precursor alone first goes on depositing at 525 °C in rev-vdW-DF2. Only bare C atoms and chains become graphite, so any other fragments can jam the face, and delay that by over 100 K.", "rev-vdW-DF2": 373.0, "r²SCAN+rVV10": 423.0, "optB88-vdW": 598.0}, {"member": "tetragonal MoSi₂(110)", "note": "None up to 923 K in RPBE. Perhaps lower in rev-vdW-DF2, r²SCAN+rVV10 and optB88-vdW. The precursor's carbon has no sink in the model's main runs, so any that stays shuts the face, and limits the growth by assumption. A lack of deposition by the precursor alone, or a window's upper end, is therefore no sign that it's stable. In the other limit, if its carbon can also become graphite with no barrier, which may be too easy, the precursor alone first goes on depositing at 475 °C in rev-vdW-DF2. Only bare C atoms and chains become graphite, so any other fragments can jam the face, and delay that by over 100 K.", "rev-vdW-DF2": 323.0, "r²SCAN+rVV10": 323.0, "optB88-vdW": 323.0}, {"member": "tetragonal MoSi₂(112)", "note": "None up to 923 K in RPBE. Perhaps lower in rev-vdW-DF2, r²SCAN+rVV10 and optB88-vdW. Any metal from the precursor by itself grows at this compound face's rates, though it would soon cover the face, so such growth may be false. The precursor's carbon has no sink in the model's main runs, so any that stays shuts the face, and limits the growth by assumption. A lack of deposition by the precursor alone, or a window's upper end, is therefore no sign that it's stable. In the other limit, if its carbon can also become graphite with no barrier, which may be too easy, the precursor alone still stops up to 650 °C in rev-vdW-DF2. Other residues, or fragments that don't reach bare C, can still shut the face, so that is no sign of stability either.", "rev-vdW-DF2": 323.0, "r²SCAN+rVV10": 323.0, "optB88-vdW": 323.0}], "agreement": {"margin": 25.0, "all methods": {"on_each_member's_sign": {"agree": 5, "disagree": 0}, "on_each_pair's_order": {"agree": 4, "disagree": 0, "too_close_to_tell": 6}}, "r²SCAN+rVV10 against rev-vdW-DF2": {"on_each_member's_sign": {"agree": 5, "disagree": 0}, "on_each_pair's_order": {"agree": 4, "disagree": 0, "too_close_to_tell": 6}, "mean_difference": 10.0, "mean_absolute_difference_as_percent_of_the_mean_size": 3.0, "mean_absolute_difference_in_changes_between_members_as_percent_of_their_mean_size": null}, "optB88-vdW against rev-vdW-DF2": {"on_each_member's_sign": {"agree": 5, "disagree": 0}, "on_each_pair's_order": {"agree": 4, "disagree": 0, "too_close_to_tell": 6}, "mean_difference": 45.0, "mean_absolute_difference_as_percent_of_the_mean_size": 13.5, "mean_absolute_difference_in_changes_between_members_as_percent_of_their_mean_size": null}}}, {"quantity": "the lowest temperature at which the precursor by itself goes on depositing if its carbon can also become graphite with no barrier, in K", "methods_and_checks": ["Our own mean-field simulations of thermal ALD on one face of the film, every 25 °C from 50 to 650 °C, with rate constants from plane-wave DFT: rev-vdW-DF2's structures and vibrations, and each functional's single points. Doses are 10 Pa of the precursor for 2 s and 100 Pa of each co-reactant for 10 s. optB88-vdW is close kin to rev-vdW-DF2, and RPBE has no dispersion, which can give a molecule a false barrier to landing. The model has only the film's own surface and buries free carbon only where a quantity says so, so it can miss the decomposition that ends a real window. It assumes that by-products never return, so that an uphill cycle can run, that a dose of Si or B limits itself, and that just one layer of a compound film can react in a cycle, and mixes freely. It also assumes that H and a co-reactant's own species don't crowd the precursor's, though in DFT's layers they do. Many windows rest on that, so a note gives rev-vdW-DF2's value with shared crowding where it differs. Each cycle has its own list of steps, whose choice can change a carbon-bearing precursor's growth hundreds of times, and decide whether there is any. A full layer can jam, since a step's products need their whole size in it, which can give a false lack of growth. Growth can be very sensitive to those sizes: making one residue 7% smaller cut one cycle's a hundredfold, and giving fragments that differ only in H their own sizes, in place of one, moved some onsets by over 200 K, in several functionals alike. Growth counts as the film's where it's near its composition, the precursor doesn't go on depositing with its residues, and no one foreign solid stays favoured, with over one atom a nm² of its foreign elements on the face, through all the doses (in unlimited growth, the precursor's) of the last cycle, or of most of the last ones where they swing. One usually is after some dose, so a real film may be impure. Growth doesn't count as self-limited where a longer dose of the precursor, or of a co-reactant with Al or Zn, was found to raise the deposit steeply, to several layers. All four functionals put every checked deposition from a halide, a carbonyl or RuO4 too far uphill, by about half of its enthalpy's mean size, so a lack of growth, or etching, may be false even where they agree. This model missed our pass mark against published processes (70% of each outcome right, and temperatures within 50 K, better than guessing their median and 75% in order). So did an earlier version, whose cases guided its changes. It ran at its own doses, on flat faces, and is fitted to no case, but wasn't built blind to any. Growth counted, self-limited or not, at any temperature that the paper tried, unless one foreign solid stayed favoured. The figures are rev-vdW-DF2's. Its new cases are too few for a pass. Of 6 processes that grew the metal, it grew it in 3, but all of those are just old cases with one more dose. In 6 that grew an oxide or a nitride, it grew no metal, but nothing else either. For 7 precursors, its temperatures of decomposition were a mean 219 K from the published ones (42% of the absolute temperature; +162 K with its sign), or 120 K (23%; +40 K) if their carbon can become graphite, against 85 K for guessing their median. Many of the published ones are only upper bounds, and one is disputed. On the old cases, which are no test of the changes, it grew the metal in 19 of the 24 that did (RPBE in 4, and rev-vdW-DF2 in 2 if every adsorbate crowds every other), and wrongly in 3 of the 11 that didn't. It was off by 78 K (16%; +58 K) in 18 lowest reported temperatures of growth, against 47 K for guessing, and by 267 K (50%; +255 K) in 8 of decomposition, or 126 K (24%; +37 K) with graphite, against 86 K. Temperatures outside 50 to 650 °C count as those ends, and without graphite 9 of the 15 precursors didn't decompose below 650 °C. Most of the processes that grew the metal burn the ligands of Ru, Rh or Ir, and none confirms the model's growth from a chloride, or of a silicide or an aluminide. The model also missed our pass mark on published processes for Co, Cu, Ni, Pt, W and four nitrides, with no silicide or aluminide among them. They were listed beforehand, but the model was then changed after runs on closely related cycles, and a few weren't calculated. In rev-vdW-DF2 it grew the metal in 13 of 15 that did (7 if every adsorbate crowds every other, and 4 in RPBE), though two of those were only a Cu precursor's own decomposition. The count stayed at 13 until more of nitrogen's steps were added, which made it 14, but that came after these results had been seen, so the gain is no test. It grew the metal in just 2 of 12 more that had been set aside as poorer tests. It grew a conducting nitride in 2 of 10 that did, and only from 450 °C. Of 28 that gave an oxide, another nitride or nothing, it wrongly grew the conductor in 11 (4 with that crowding), and nothing in 14. With O₂ or O₃ as the only co-reactant, all 12 processes of Co, Cu, Ni and W really gave oxides, but it gave the metal in 7. It was off by a mean 122 K (23% of the absolute temperature; +89 K with its sign) in 11 lowest reported temperatures of growth, most of all on the nitrides, against 79 K for guessing their median. In 11 temperatures of decomposition, many only bounds and none on Cu or Ni, it was off by 264 K (51%; +264 K), or 135 K (26%; +84 K) with graphite, against 66 K. Those figures count as 650 °C the 2 that didn't grow below that, and the 7 that didn't decompose (1 with graphite)."], "members": [{"member": "Mo₃Si(110)", "note": "No temperature can be given in RPBE. The precursor's carbon has no sink in the model's main runs, so any that stays shuts the face, and limits the growth by assumption. A lack of deposition by the precursor alone, or a window's upper end, is therefore no sign that it's stable. In the other limit, if its carbon can also become graphite with no barrier, which may be too easy, the precursor alone first goes on depositing at 300 °C in rev-vdW-DF2. Only bare C atoms and chains become graphite, so any other fragments can jam the face, and delay that by over 100 K.", "rev-vdW-DF2": 573.0, "r²SCAN+rVV10": 598.0, "optB88-vdW": 598.0}, {"member": "Mo₅Si₃(110)", "note": "No temperature can be given in RPBE. The precursor's carbon has no sink in the model's main runs, so any that stays shuts the face, and limits the growth by assumption. A lack of deposition by the precursor alone, or a window's upper end, is therefore no sign that it's stable. In the other limit, if its carbon can also become graphite with no barrier, which may be too easy, the precursor alone first goes on depositing at 500 °C in rev-vdW-DF2. Only bare C atoms and chains become graphite, so any other fragments can jam the face, and delay that by over 100 K.", "rev-vdW-DF2": 773.0, "r²SCAN+rVV10": 823.0, "optB88-vdW": 773.0}, {"member": "hexagonal MoSi₂(10-11)", "note": "No temperature can be given in RPBE. The precursor's carbon has no sink in the model's main runs, so any that stays shuts the face, and limits the growth by assumption. A lack of deposition by the precursor alone, or a window's upper end, is therefore no sign that it's stable. In the other limit, if its carbon can also become graphite with no barrier, which may be too easy, the precursor alone first goes on depositing at 525 °C in rev-vdW-DF2. Only bare C atoms and chains become graphite, so any other fragments can jam the face, and delay that by over 100 K.", "rev-vdW-DF2": 798.0, "r²SCAN+rVV10": 848.0, "optB88-vdW": 823.0}, {"member": "tetragonal MoSi₂(110)", "note": "No temperature can be given in RPBE. With shared crowding, 723 K. The precursor's carbon has no sink in the model's main runs, so any that stays shuts the face, and limits the growth by assumption. A lack of deposition by the precursor alone, or a window's upper end, is therefore no sign that it's stable. In the other limit, if its carbon can also become graphite with no barrier, which may be too easy, the precursor alone first goes on depositing at 475 °C in rev-vdW-DF2. Only bare C atoms and chains become graphite, so any other fragments can jam the face, and delay that by over 100 K.", "rev-vdW-DF2": 748.0, "r²SCAN+rVV10": 823.0, "optB88-vdW": 748.0}, {"member": "tetragonal MoSi₂(112)", "note": "No temperature can be given in rev-vdW-DF2, r²SCAN+rVV10 and RPBE. With shared crowding, 923 K. Any metal from the precursor by itself grows at this compound face's rates, though it would soon cover the face, so such growth may be false. The precursor's carbon has no sink in the model's main runs, so any that stays shuts the face, and limits the growth by assumption. A lack of deposition by the precursor alone, or a window's upper end, is therefore no sign that it's stable. In the other limit, if its carbon can also become graphite with no barrier, which may be too easy, the precursor alone still stops up to 650 °C in rev-vdW-DF2. Other residues, or fragments that don't reach bare C, can still shut the face, so that is no sign of stability either.", "optB88-vdW": 923.0}], "agreement": {"margin": 25.0, "all methods": {"on_each_member's_sign": {"agree": 4, "disagree": 0}, "on_each_pair's_order": {"agree": 3, "disagree": 0, "too_close_to_tell": 3}}, "rev-vdW-DF2 against optB88-vdW": {"on_each_member's_sign": {"agree": 4, "disagree": 0}, "on_each_pair's_order": {"agree": 4, "disagree": 0, "too_close_to_tell": 2}, "mean_difference": -12.5, "mean_absolute_difference_as_percent_of_the_mean_size": 1.7, "mean_absolute_difference_in_changes_between_members_as_percent_of_their_mean_size": 14.3}, "r²SCAN+rVV10 against optB88-vdW": {"on_each_member's_sign": {"agree": 4, "disagree": 0}, "on_each_pair's_order": {"agree": 3, "disagree": 0, "too_close_to_tell": 3}, "mean_difference": 37.5, "mean_absolute_difference_as_percent_of_the_mean_size": 5.1, "mean_absolute_difference_in_changes_between_members_as_percent_of_their_mean_size": 35.7}}}, {"quantity": "the width of the film's window of self-limited growth up to 400 °C, in K (25 for each temperature in it)", "methods_and_checks": ["Our own mean-field simulations of thermal ALD on one face of the film, every 25 °C from 50 to 650 °C, with rate constants from plane-wave DFT: rev-vdW-DF2's structures and vibrations, and each functional's single points. Doses are 10 Pa of the precursor for 2 s and 100 Pa of each co-reactant for 10 s. optB88-vdW is close kin to rev-vdW-DF2, and RPBE has no dispersion, which can give a molecule a false barrier to landing. The model has only the film's own surface and buries free carbon only where a quantity says so, so it can miss the decomposition that ends a real window. It assumes that by-products never return, so that an uphill cycle can run, that a dose of Si or B limits itself, and that just one layer of a compound film can react in a cycle, and mixes freely. It also assumes that H and a co-reactant's own species don't crowd the precursor's, though in DFT's layers they do. Many windows rest on that, so a note gives rev-vdW-DF2's value with shared crowding where it differs. Each cycle has its own list of steps, whose choice can change a carbon-bearing precursor's growth hundreds of times, and decide whether there is any. A full layer can jam, since a step's products need their whole size in it, which can give a false lack of growth. Growth can be very sensitive to those sizes: making one residue 7% smaller cut one cycle's a hundredfold, and giving fragments that differ only in H their own sizes, in place of one, moved some onsets by over 200 K, in several functionals alike. Growth counts as the film's where it's near its composition, the precursor doesn't go on depositing with its residues, and no one foreign solid stays favoured, with over one atom a nm² of its foreign elements on the face, through all the doses (in unlimited growth, the precursor's) of the last cycle, or of most of the last ones where they swing. One usually is after some dose, so a real film may be impure. Growth doesn't count as self-limited where a longer dose of the precursor, or of a co-reactant with Al or Zn, was found to raise the deposit steeply, to several layers. All four functionals put every checked deposition from a halide, a carbonyl or RuO4 too far uphill, by about half of its enthalpy's mean size, so a lack of growth, or etching, may be false even where they agree. This model missed our pass mark against published processes (70% of each outcome right, and temperatures within 50 K, better than guessing their median and 75% in order). So did an earlier version, whose cases guided its changes. It ran at its own doses, on flat faces, and is fitted to no case, but wasn't built blind to any. Growth counted, self-limited or not, at any temperature that the paper tried, unless one foreign solid stayed favoured. The figures are rev-vdW-DF2's. Its new cases are too few for a pass. Of 6 processes that grew the metal, it grew it in 3, but all of those are just old cases with one more dose. In 6 that grew an oxide or a nitride, it grew no metal, but nothing else either. For 7 precursors, its temperatures of decomposition were a mean 219 K from the published ones (42% of the absolute temperature; +162 K with its sign), or 120 K (23%; +40 K) if their carbon can become graphite, against 85 K for guessing their median. Many of the published ones are only upper bounds, and one is disputed. On the old cases, which are no test of the changes, it grew the metal in 19 of the 24 that did (RPBE in 4, and rev-vdW-DF2 in 2 if every adsorbate crowds every other), and wrongly in 3 of the 11 that didn't. It was off by 78 K (16%; +58 K) in 18 lowest reported temperatures of growth, against 47 K for guessing, and by 267 K (50%; +255 K) in 8 of decomposition, or 126 K (24%; +37 K) with graphite, against 86 K. Temperatures outside 50 to 650 °C count as those ends, and without graphite 9 of the 15 precursors didn't decompose below 650 °C. Most of the processes that grew the metal burn the ligands of Ru, Rh or Ir, and none confirms the model's growth from a chloride, or of a silicide or an aluminide. The model also missed our pass mark on published processes for Co, Cu, Ni, Pt, W and four nitrides, with no silicide or aluminide among them. They were listed beforehand, but the model was then changed after runs on closely related cycles, and a few weren't calculated. In rev-vdW-DF2 it grew the metal in 13 of 15 that did (7 if every adsorbate crowds every other, and 4 in RPBE), though two of those were only a Cu precursor's own decomposition. The count stayed at 13 until more of nitrogen's steps were added, which made it 14, but that came after these results had been seen, so the gain is no test. It grew the metal in just 2 of 12 more that had been set aside as poorer tests. It grew a conducting nitride in 2 of 10 that did, and only from 450 °C. Of 28 that gave an oxide, another nitride or nothing, it wrongly grew the conductor in 11 (4 with that crowding), and nothing in 14. With O₂ or O₃ as the only co-reactant, all 12 processes of Co, Cu, Ni and W really gave oxides, but it gave the metal in 7. It was off by a mean 122 K (23% of the absolute temperature; +89 K with its sign) in 11 lowest reported temperatures of growth, most of all on the nitrides, against 79 K for guessing their median. In 11 temperatures of decomposition, many only bounds and none on Cu or Ni, it was off by 264 K (51%; +264 K), or 135 K (26%; +84 K) with graphite, against 66 K. Those figures count as 650 °C the 2 that didn't grow below that, and the 7 that didn't decompose (1 with graphite)."], "members": [{"member": "Mo₃Si(110)", "note": "The precursor's carbon has no sink in the model's main runs, so any that stays shuts the face, and limits the growth by assumption. A lack of deposition by the precursor alone, or a window's upper end, is therefore no sign that it's stable. In the other limit, if its carbon can also become graphite with no barrier, which may be too easy, the precursor alone first goes on depositing at 300 °C in rev-vdW-DF2. Only bare C atoms and chains become graphite, so any other fragments can jam the face, and delay that by over 100 K. ", "rev-vdW-DF2": 0.0, "r²SCAN+rVV10": 0.0, "optB88-vdW": 0.0, "RPBE": 0.0}, {"member": "Mo₅Si₃(110)", "note": "The precursor's carbon has no sink in the model's main runs, so any that stays shuts the face, and limits the growth by assumption. A lack of deposition by the precursor alone, or a window's upper end, is therefore no sign that it's stable. In the other limit, if its carbon can also become graphite with no barrier, which may be too easy, the precursor alone first goes on depositing at 500 °C in rev-vdW-DF2. Only bare C atoms and chains become graphite, so any other fragments can jam the face, and delay that by over 100 K. ", "rev-vdW-DF2": 0.0, "r²SCAN+rVV10": 0.0, "optB88-vdW": 0.0, "RPBE": 0.0}, {"member": "hexagonal MoSi₂(10-11)", "note": "The precursor's carbon has no sink in the model's main runs, so any that stays shuts the face, and limits the growth by assumption. A lack of deposition by the precursor alone, or a window's upper end, is therefore no sign that it's stable. In the other limit, if its carbon can also become graphite with no barrier, which may be too easy, the precursor alone first goes on depositing at 525 °C in rev-vdW-DF2. Only bare C atoms and chains become graphite, so any other fragments can jam the face, and delay that by over 100 K. ", "rev-vdW-DF2": 0.0, "r²SCAN+rVV10": 0.0, "optB88-vdW": 0.0, "RPBE": 0.0}, {"member": "tetragonal MoSi₂(110)", "note": "With shared crowding, 75 K. At 225 °C rev-vdW-DF2 favours solid C after Mo(C6H6)2, by 1.07 eV an atom; and SiC after SiHCl3, by 0.52 eV an atom. The model keeps such atoms on top, for another dose to remove, so a real film may be less pure, or that solid. The precursor's carbon has no sink in the model's main runs, so any that stays shuts the face, and limits the growth by assumption. A lack of deposition by the precursor alone, or a window's upper end, is therefore no sign that it's stable. In the other limit, if its carbon can also become graphite with no barrier, which may be too easy, the precursor alone first goes on depositing at 475 °C in rev-vdW-DF2. Only bare C atoms and chains become graphite, so any other fragments can jam the face, and delay that by over 100 K. ", "rev-vdW-DF2": 125.0, "r²SCAN+rVV10": 125.0, "optB88-vdW": 0.0, "RPBE": 0.0}, {"member": "tetragonal MoSi₂(112)", "note": "Any metal from the precursor by itself grows at this compound face's rates, though it would soon cover the face, so such growth may be false. The precursor's carbon has no sink in the model's main runs, so any that stays shuts the face, and limits the growth by assumption. A lack of deposition by the precursor alone, or a window's upper end, is therefore no sign that it's stable. In the other limit, if its carbon can also become graphite with no barrier, which may be too easy, the precursor alone still stops up to 650 °C in rev-vdW-DF2. Other residues, or fragments that don't reach bare C, can still shut the face, so that is no sign of stability either. ", "rev-vdW-DF2": 0.0, "r²SCAN+rVV10": 0.0, "optB88-vdW": 0.0, "RPBE": 0.0}], "agreement": {"margin": 25.0, "all methods but RPBE": {"on_each_member's_sign": {"agree": 0, "disagree": 0, "too_close_to_tell": 5}, "on_each_pair's_order": {"agree": 0, "disagree": 0, "too_close_to_tell": 10}}, "all methods": {"on_each_member's_sign": {"agree": 0, "disagree": 0, "too_close_to_tell": 5}, "on_each_pair's_order": {"agree": 0, "disagree": 0, "too_close_to_tell": 10}}, "r²SCAN+rVV10 against rev-vdW-DF2": {"on_each_member's_sign": {"agree": 1, "disagree": 0, "too_close_to_tell": 4}, "on_each_pair's_order": {"agree": 4, "disagree": 0, "too_close_to_tell": 6}, "mean_difference": 0.0, "mean_absolute_difference_as_percent_of_the_mean_size": null, "mean_absolute_difference_in_changes_between_members_as_percent_of_their_mean_size": 0.0}, "optB88-vdW against rev-vdW-DF2": {"on_each_member's_sign": {"agree": 0, "disagree": 0, "too_close_to_tell": 5}, "on_each_pair's_order": {"agree": 0, "disagree": 0, "too_close_to_tell": 10}, "mean_difference": -25.0, "mean_absolute_difference_as_percent_of_the_mean_size": null, "mean_absolute_difference_in_changes_between_members_as_percent_of_their_mean_size": 100.0}, "RPBE against rev-vdW-DF2": {"on_each_member's_sign": {"agree": 0, "disagree": 0, "too_close_to_tell": 5}, "on_each_pair's_order": {"agree": 0, "disagree": 0, "too_close_to_tell": 10}, "mean_difference": -25.0, "mean_absolute_difference_as_percent_of_the_mean_size": null, "mean_absolute_difference_in_changes_between_members_as_percent_of_their_mean_size": 100.0}}}]}